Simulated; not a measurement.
{"property": "migration barrier, by several methods", "host": "GaP", "host_structure": "zinc-blende", "defect": "interstitial Au", "charge": -1, "unpaired_electrons": 0, "definition": "The highest point of the lowest path that was found on which the guest can travel without end in at least one direction, counted from the defect's lowest form (a form is a relaxed local minimum), at a fixed charge and spin. As for diffusion in equilibrium, the path needn't pass through that form, though a guest that starts there has to get out of it first. The guest may take a host atom's site while that atom stays beside it (within 3.3 Å for the lowest form, unless the path has a lower one, and about 4.7 Å on the way, or 0.3 Å more in the larger cell). It leaves out the energy to form the defect, and any trapping at others. That path is r²SCAN's, for travel in all three dimensions, to within about 0.05 eV. A rough first look in r²SCAN tried the charges +3, +1, 0 and −1, and set aside +3, for which it had no lowest form that held its carriers. This one was taken as the lowest of the rest over part of the gap. It needn't be the stable one at a given Fermi level.", "in_every_method": "The structures are r²SCAN's, in fixed supercells on the host's r²SCAN lattice, and the other methods' values are at those. A method shares the doubts of those that it builds on. There is no zero-point, thermal or spin–orbit term, and the two functionals have no added dispersion term. The values are for supercells with no spin polarisation, and a state with opposite moments on two parts of the defect can be lower. A charged cell has a uniform background, and no correction, which would nearly cancel in a barrier.", "check_against_measurements": "The measured barriers were of guests and vacancies, mostly in silicon, all under 2.1 eV, and none of a halogen. RPA+ and CCSD(T) came no nearer than r²SCAN. The search can miss a lower form or path, which no later method would mend, and a measured barrier can include trapping or be along a harder direction.", "methods": [{"method": "r²SCAN", "program": "dft", "how": "Plane-wave PAW DFT, on the host's r²SCAN lattice, with the supercell fixed and all atoms free. Forms were relaxed from many starts and joined by climbing-image elastic bands, in r²SCAN at 420 eV, in 64 sites with 2×2×2 k-points. The search then went on from its low forms and hops in 216 sites with one mean-value k-point. In all it took 132 relaxations and 107 bands in r²SCAN. r²SCAN's barrier is from single points on the deciding structures, at 520 eV with 2×2×2 k-points. Those runs were made earlier, and aren't among the times below.", "known_error": "It missed 20 measured barriers in covalent semiconductors by 0.11 eV on average (at worst 0.75 too low).", "barrier_eV": 1.08}, {"method": "HSE06", "program": "dft", "how": "r²SCAN's value, plus the change from r²SCAN to HSE06 in self-consistent single points, in 64 sites at 520 eV with 2×2×2 k-points.", "known_error": "It missed 20 measured barriers in covalent semiconductors by 0.14 eV on average (at worst 0.76 too low).", "barrier_eV": 1.21}, {"method": "RPA+ on r²SCAN's orbitals", "program": "dft", "how": "r²SCAN's value, plus the change from r²SCAN to exact exchange with random-phase correlation and a local short-range correction, evaluated once on r²SCAN's orbitals. That is for the whole cell of 64 sites at 500 eV, without the cores' correlation, at the one k-point (½, ½, ½).", "known_error": "It missed 19 measured barriers in covalent semiconductors by 0.11 eV on average (at worst 0.78 too low). Another k-point moved its change by up to 0.24 eV in a test with a small gap, and by 0.03 or less in four others.", "doubts": ["Some of these results are doubtful; see the notes after them."], "barrier_eV": 1.15, "each_run_with_its_scf": ["14.7 minutes on 32 vCPUs, with 19 GiB", "15.9 minutes on 32 vCPUs, with 19 GiB"], "notes_on_the_results": {"doubts": ["r²SCAN's gap at that k-point is only 0.32 eV in one structure, and the RPA is unsure at small gaps.", "r²SCAN's own value at that k-point differs by 0.33 eV from that with the cell's usual sampling, so the defect's levels disperse or its state differs."]}}, {"method": "RPA+ on HSE06's orbitals", "program": "dft", "how": "HSE06's value, plus the change from HSE06 to exact exchange with random-phase correlation and a local short-range correction, evaluated once on HSE06's orbitals. That is for the whole cell of 64 sites at 500 eV, without the cores' correlation, at the one k-point (½, ½, 0).", "known_error": "It missed 20 measured barriers in covalent semiconductors by 0.11 eV on average (at worst 0.77 too low). Other k-points moved its change by up to 0.05 eV in five hops in Si and Ge.", "doubts": ["Some of these results are doubtful; see the notes after them."], "barrier_eV": 1.16, "each_run_with_its_scf": ["19.9 minutes on 32 vCPUs, with 24 GiB", "23.1 minutes on 32 vCPUs, with 24 GiB"], "notes_on_the_results": {"doubts": ["HSE06's gap at that k-point is only 0.35 eV in one structure, and the RPA is unsure at small gaps.", "HSE06's own value at that k-point differs by 0.38 eV from that with the cell's usual sampling, so the defect's levels disperse or its state differs."]}}, {"method": "CCSD(T) embedded in RPA+", "program": "dft", "how": "The value in RPA+ on HSE06's orbitals, plus the change when coupled cluster with singles, doubles and perturbative triples replaces it for 92 electrons on and around 1 Au, 4 Ga and 4 P, in the same cell and at the same k-point. It keeps about 8 to 11 virtual natural orbitals for each occupied one, with an MP2 correction for more. The rest of the crystal stays in RPA+.", "known_error": "It missed 20 measured barriers in covalent semiconductors by 0.11 eV on average (at worst 0.73 too low). A larger region or more virtual orbitals moved it by up to 0.03 eV in five simple closed-shell hops.", "doubts": ["Some of these results are doubtful; see the notes after them."], "barrier_eV": 1.11, "each_run_with_its_scf_and_rpa": ["98.6 minutes on 60 vCPUs, with 65 GiB", "138.3 minutes on 60 vCPUs, with 64 GiB"], "notes_on_the_results": {"doubts": ["The region's orbitals weren't clearly set apart from the rest in both structures, so the two regions may not be alike."]}}], "warnings_in_those_runs": {"correlation_precision": "With these settings, the correlated method runs partly below double precision."}, "structures": {"about": "r²SCAN's places in the smaller cell, in Å, of the atoms near the change, at the minimum and then at the saddle, where like atoms are paired by nearness. The saddle needn't lie beside the minimum, so the arrows needn't show a single hop, and an atom's periodic image may be nearer to the guest than the place that is shown. A star marks CCSD(T)'s region.", "unit_cell_ang": [[5.451, 0.0, 0.0], [0.0, 5.451, 0.0], [0.0, 0.0, 5.451]], "supercell_ang": [[0.0, 0.0, 10.902], [10.902, 0.0, 0.0], [0.0, 10.902, 0.0]], "atoms": ["Au* 0.00 0.00 0.00 → 0.41 -0.71 -0.80", "Ga* -2.08 -0.95 0.95 → -1.59 -0.46 0.55", "P* 0.47 1.57 -1.57 → 0.44 1.56 -1.50", "P* -2.54 1.35 1.49 → -2.52 1.39 1.50", "P* 0.51 -1.60 1.60 → 0.27 -1.58 1.63", "P* -2.54 -1.49 -1.35 → -2.59 -1.52 -1.28", "Ga* 1.69 -0.03 -2.73 → 1.76 0.05 -2.85", "Ga* 1.72 -2.86 0.07 → 1.61 -2.84 0.05", "Ga* -1.24 -2.74 2.74 → -1.15 -2.88 2.91", "P 3.00 -1.42 -1.31 → 3.04 -1.42 -1.34", "Ga -3.89 -0.02 2.87 → -3.85 -0.06 2.81", "Ga -3.89 -2.87 0.03 → -3.91 -2.86 0.07", "Ga -1.09 -2.79 -2.64 → -1.01 -2.72 -2.57", "P -5.20 -1.44 1.44 → -5.19 -1.43 1.44", "Ga 1.69 2.73 0.04 → 1.66 2.72 0.04"]}, "run_times": ["r²SCAN single point, in the DFT code, 2 runs (65 atoms): 19 to 21 s each on 16 vCPUs (AMD EPYC).", "HSE06 single point, in the DFT code, 2 runs (65 atoms): 151 to 194 s each on 16 vCPUs (AMD EPYC).", "RPA+ single point on r²SCAN's orbitals, in the DFT code, 4 runs (65 atoms): 883 to 1,131 s each on 32 vCPUs (AMD EPYC).", "RPA+ single point on HSE06's orbitals, in the DFT code, 2 runs (65 atoms): 1,193 to 1,390 s each on 32 vCPUs (AMD EPYC).", "CCSD(T) within RPA+ single point on HSE06's orbitals, in the DFT code, 2 runs (65 atoms): 5,915 to 8,297 s each on 60 vCPUs (Intel Xeon)."]}